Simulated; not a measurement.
{"series": "Thermal ALD on Ti₅Si₃(0001) with SiH3Cl", "what_changes": "the metal's precursor", "about": "These values are gathered from the members' own records, and the series may have further members that aren't given here. A pair of members is compared in the methods that have both. The methods disagree on it if two put it in opposite orders, each by more than any stated margin, and it's otherwise too close to tell if one is within that margin. Signs are counted likewise. A percentage is null where the mean size is within the margin. Agreement between methods doesn't show that they're right.", "quantities": [{"quantity": "the lowest temperature at which the precursor by itself goes on depositing its metal, or a carbide, nitride, oxide or phosphide of it, in K", "methods_and_checks": ["Our own mean-field simulations of thermal ALD on one face of the film, every 25 °C from 50 to 650 °C, with rate constants from plane-wave DFT: rev-vdW-DF2's structures and vibrations, and each functional's single points. Doses are 10 Pa of the precursor for 2 s and 100 Pa of each co-reactant for 10 s. optB88-vdW is close kin to rev-vdW-DF2, and RPBE has no dispersion, which can give a molecule a false barrier to landing. The model has only the film's own surface and buries free carbon only where a quantity says so, so it can miss the decomposition that ends a real window. It assumes that by-products never return, so that an uphill cycle can run, that a dose of Si or B limits itself, and that just one layer of a compound film can react in a cycle, and mixes freely. It also assumes that H and a co-reactant's own species don't crowd the precursor's, though in DFT's layers they do. Many windows rest on that, so a note gives rev-vdW-DF2's value with shared crowding where it differs. Each cycle has its own list of steps, whose choice can change a carbon-bearing precursor's growth hundreds of times, and decide whether there is any. A full layer can jam, since a step's products need their whole size in it, which can give a false lack of growth. Growth can be very sensitive to those sizes: making one residue 7% smaller cut one cycle's a hundredfold, and giving fragments that differ only in H their own sizes, in place of one, moved some onsets by over 200 K, in several functionals alike. Growth counts as the film's where it's near its composition, the precursor doesn't go on depositing with its residues, and no one foreign solid stays favoured, with over one atom a nm² of its foreign elements on the face, through all the doses (in unlimited growth, the precursor's) of the last cycle, or of most of the last ones where they swing. One usually is after some dose, so a real film may be impure. Growth doesn't count as self-limited where a longer dose of the precursor, or of a co-reactant with Al or Zn, was found to raise the deposit steeply, to several layers. All four functionals put every checked deposition from a halide, a carbonyl or RuO4 too far uphill, by about half of its enthalpy's mean size, so a lack of growth, or etching, may be false even where they agree. This model missed our pass mark against published processes (70% of each outcome right, and temperatures within 50 K, better than guessing their median and 75% in order). So did an earlier version, whose cases guided its changes. It ran at its own doses, on flat faces, and is fitted to no case, but wasn't built blind to any. Growth counted, self-limited or not, at any temperature that the paper tried, unless one foreign solid stayed favoured. The figures are rev-vdW-DF2's. Its new cases are too few for a pass. Of 6 processes that grew the metal, it grew it in 3, but all of those are just old cases with one more dose. In 6 that grew an oxide or a nitride, it grew no metal, but nothing else either. For 7 precursors, its temperatures of decomposition were a mean 219 K from the published ones (42% of the absolute temperature; +162 K with its sign), or 120 K (23%; +40 K) if their carbon can become graphite, against 85 K for guessing their median. Many of the published ones are only upper bounds, and one is disputed. On the old cases, which are no test of the changes, it grew the metal in 19 of the 24 that did (RPBE in 4, and rev-vdW-DF2 in 2 if every adsorbate crowds every other), and wrongly in 3 of the 11 that didn't. It was off by 78 K (16%; +58 K) in 18 lowest reported temperatures of growth, against 47 K for guessing, and by 267 K (50%; +255 K) in 8 of decomposition, or 126 K (24%; +37 K) with graphite, against 86 K. Temperatures outside 50 to 650 °C count as those ends, and without graphite 9 of the 15 precursors didn't decompose below 650 °C. Most of the processes that grew the metal burn the ligands of Ru, Rh or Ir, and none confirms the model's growth from a chloride, or of a silicide or an aluminide. The model also missed our pass mark on published processes for Co, Cu, Ni, Pt, W and four nitrides, with no silicide or aluminide among them. They were listed beforehand, but the model was then changed after runs on closely related cycles, and a few weren't calculated. In rev-vdW-DF2 it grew the metal in 13 of 15 that did (7 if every adsorbate crowds every other, and 4 in RPBE), though two of those were only a Cu precursor's own decomposition. The count stayed at 13 until more of nitrogen's steps were added, which made it 14, but that came after these results had been seen, so the gain is no test. It grew the metal in just 2 of 12 more that had been set aside as poorer tests. It grew a conducting nitride in 2 of 10 that did, and only from 450 °C. Of 28 that gave an oxide, another nitride or nothing, it wrongly grew the conductor in 11 (4 with that crowding), and nothing in 14. With O₂ or O₃ as the only co-reactant, all 12 processes of Co, Cu, Ni and W really gave oxides, but it gave the metal in 7. It was off by a mean 122 K (23% of the absolute temperature; +89 K with its sign) in 11 lowest reported temperatures of growth, most of all on the nitrides, against 79 K for guessing their median. In 11 temperatures of decomposition, many only bounds and none on Cu or Ni, it was off by 264 K (51%; +264 K), or 135 K (26%; +84 K) with graphite, against 66 K. Those figures count as 650 °C the 2 that didn't grow below that, and the 7 that didn't decompose (1 with graphite)."], "members": [{"member": "Ti(C6H6)2", "note": "No temperature can be given in rev-vdW-DF2, r²SCAN+rVV10 and optB88-vdW. With shared crowding, 523 K. Any metal from the precursor by itself grows at this compound face's rates, though it would soon cover the face, so such growth may be false. The precursor's carbon has no sink in the model's main runs, so any that stays shuts the face, and limits the growth by assumption. A lack of deposition by the precursor alone, or a window's upper end, is therefore no sign that it's stable. In the other limit, if its carbon can also become graphite with no barrier, which may be too easy, the precursor alone still stops up to 650 °C in rev-vdW-DF2. Other residues, or fragments that don't reach bare C, can still shut the face, so that is no sign of stability either.", "RPBE": 398.0}, {"member": "Ti(CH3)2Cp2", "note": "No temperature can be given in rev-vdW-DF2, r²SCAN+rVV10, optB88-vdW and RPBE. The precursor's carbon has no sink in the model's main runs, so any that stays shuts the face, and limits the growth by assumption. A lack of deposition by the precursor alone, or a window's upper end, is therefore no sign that it's stable. In the other limit, if its carbon can also become graphite with no barrier, which may be too easy, the precursor alone still stops up to 650 °C in rev-vdW-DF2. Other residues, or fragments that don't reach bare C, can still shut the face, so that is no sign of stability either."}, {"member": "Ti(CH3)Cl3", "note": "With shared crowding, 548 K. Any metal from the precursor by itself grows at this compound face's rates, though it would soon cover the face, so such growth may be false. The precursor's carbon has no sink in the model's main runs, so any that stays shuts the face, and limits the growth by assumption. A lack of deposition by the precursor alone, or a window's upper end, is therefore no sign that it's stable. In the other limit, if its carbon can also become graphite with no barrier, which may be too easy, the precursor alone first goes on depositing at 425 °C in rev-vdW-DF2. Only bare C atoms and chains become graphite, so any other fragments can jam the face, and delay that by over 100 K. TiCl3 leaves as fast as its vapour pressure in the model allows at 200 °C in r²SCAN+rVV10. That rate is an upper bound, and the pressure can be several powers of ten off, so any etching, onset or end of growth there is unsure. Near or below the simulated amounts of C*, DFT's layers rebuild the face or react, so their saturation is unsure, and a real face may go on reacting.", "rev-vdW-DF2": 798.0, "r²SCAN+rVV10": 773.0, "optB88-vdW": 648.0, "RPBE": 598.0}, {"member": "Ti(CH3CH(CH3)O)4", "note": "No temperature can be given in rev-vdW-DF2, r²SCAN+rVV10, optB88-vdW and RPBE. The precursor's carbon has no sink in the model's main runs, so any that stays shuts the face, and limits the growth by assumption. A lack of deposition by the precursor alone, or a window's upper end, is therefore no sign that it's stable. In the other limit, if its carbon can also become graphite with no barrier, which may be too easy, the precursor alone still stops up to 650 °C in rev-vdW-DF2. Other residues, or fragments that don't reach bare C, can still shut the face, so that is no sign of stability either."}, {"member": "Ti(N(CH3)2)2Cl2", "note": "With shared crowding, 598 K. Any metal from the precursor by itself grows at this compound face's rates, though it would soon cover the face, so such growth may be false. The precursor's carbon has no sink in the model's main runs, so any that stays shuts the face, and limits the growth by assumption. A lack of deposition by the precursor alone, or a window's upper end, is therefore no sign that it's stable. In the other limit, if its carbon can also become graphite with no barrier, which may be too easy, the precursor alone first goes on depositing at 300 °C in rev-vdW-DF2. Only bare C atoms and chains become graphite, so any other fragments can jam the face, and delay that by over 100 K.", "rev-vdW-DF2": 573.0, "r²SCAN+rVV10": 623.0, "optB88-vdW": 598.0, "RPBE": 673.0}, {"member": "Ti(N(CH3)2)4", "note": "No temperature can be given in rev-vdW-DF2, r²SCAN+rVV10, optB88-vdW and RPBE. The precursor's carbon has no sink in the model's main runs, so any that stays shuts the face, and limits the growth by assumption. A lack of deposition by the precursor alone, or a window's upper end, is therefore no sign that it's stable. In the other limit, if its carbon can also become graphite with no barrier, which may be too easy, the precursor alone still stops up to 650 °C in rev-vdW-DF2. Other residues, or fragments that don't reach bare C, can still shut the face, so that is no sign of stability either."}, {"member": "TiCl4", "note": "None up to 923 K in rev-vdW-DF2, r²SCAN+rVV10, optB88-vdW and RPBE. In r²SCAN+rVV10 and RPBE it may lie at a temperature above 673 K whose equations couldn't be integrated."}, {"member": "TiCpCl3", "note": "No temperature can be given in rev-vdW-DF2, r²SCAN+rVV10, optB88-vdW and RPBE. The precursor's carbon has no sink in the model's main runs, so any that stays shuts the face, and limits the growth by assumption. A lack of deposition by the precursor alone, or a window's upper end, is therefore no sign that it's stable. In the other limit, if its carbon can also become graphite with no barrier, which may be too easy, the precursor alone still stops up to 650 °C in rev-vdW-DF2. Other residues, or fragments that don't reach bare C, can still shut the face, so that is no sign of stability either."}, {"member": "TiF4", "note": "None up to 923 K in rev-vdW-DF2, r²SCAN+rVV10, optB88-vdW and RPBE. TiF3 leaves as fast as its vapour pressure in the model allows at 375 to 400 °C in r²SCAN+rVV10; 325 to 350 °C in optB88-vdW. That rate is an upper bound, and the pressure can be several powers of ten off, so any etching, onset or end of growth there is unsure."}, {"member": "TiI4", "note": "None up to 923 K in rev-vdW-DF2, r²SCAN+rVV10, optB88-vdW and RPBE."}], "agreement": {"margin": 25.0, "all methods but RPBE": {"on_each_member's_sign": {"agree": 2, "disagree": 0}, "on_each_pair's_order": {"agree": 1, "disagree": 0}}, "all methods": {"on_each_member's_sign": {"agree": 2, "disagree": 0}, "on_each_pair's_order": {"agree": 0, "disagree": 1}}, "r²SCAN+rVV10 against rev-vdW-DF2": {"on_each_member's_sign": {"agree": 2, "disagree": 0}, "on_each_pair's_order": {"agree": 1, "disagree": 0}, "mean_difference": 12.5, "mean_absolute_difference_as_percent_of_the_mean_size": 5.5, "mean_absolute_difference_in_changes_between_members_as_percent_of_their_mean_size": 33.3}, "optB88-vdW against rev-vdW-DF2": {"on_each_member's_sign": {"agree": 2, "disagree": 0}, "on_each_pair's_order": {"agree": 1, "disagree": 0}, "mean_difference": -62.5, "mean_absolute_difference_as_percent_of_the_mean_size": 12.8, "mean_absolute_difference_in_changes_between_members_as_percent_of_their_mean_size": 77.8}, "RPBE against rev-vdW-DF2": {"on_each_member's_sign": {"agree": 2, "disagree": 0}, "on_each_pair's_order": {"agree": 0, "disagree": 1}, "mean_difference": -50.0, "mean_absolute_difference_as_percent_of_the_mean_size": 21.9, "mean_absolute_difference_in_changes_between_members_as_percent_of_their_mean_size": 133.3}}}, {"quantity": "the lowest temperature at which one dose of the precursor by itself leaves a C atom a nm² in broken ligands, in K", "methods_and_checks": ["Our own mean-field simulations of thermal ALD on one face of the film, every 25 °C from 50 to 650 °C, with rate constants from plane-wave DFT: rev-vdW-DF2's structures and vibrations, and each functional's single points. Doses are 10 Pa of the precursor for 2 s and 100 Pa of each co-reactant for 10 s. optB88-vdW is close kin to rev-vdW-DF2, and RPBE has no dispersion, which can give a molecule a false barrier to landing. The model has only the film's own surface and buries free carbon only where a quantity says so, so it can miss the decomposition that ends a real window. It assumes that by-products never return, so that an uphill cycle can run, that a dose of Si or B limits itself, and that just one layer of a compound film can react in a cycle, and mixes freely. It also assumes that H and a co-reactant's own species don't crowd the precursor's, though in DFT's layers they do. Many windows rest on that, so a note gives rev-vdW-DF2's value with shared crowding where it differs. Each cycle has its own list of steps, whose choice can change a carbon-bearing precursor's growth hundreds of times, and decide whether there is any. A full layer can jam, since a step's products need their whole size in it, which can give a false lack of growth. Growth can be very sensitive to those sizes: making one residue 7% smaller cut one cycle's a hundredfold, and giving fragments that differ only in H their own sizes, in place of one, moved some onsets by over 200 K, in several functionals alike. Growth counts as the film's where it's near its composition, the precursor doesn't go on depositing with its residues, and no one foreign solid stays favoured, with over one atom a nm² of its foreign elements on the face, through all the doses (in unlimited growth, the precursor's) of the last cycle, or of most of the last ones where they swing. One usually is after some dose, so a real film may be impure. Growth doesn't count as self-limited where a longer dose of the precursor, or of a co-reactant with Al or Zn, was found to raise the deposit steeply, to several layers. All four functionals put every checked deposition from a halide, a carbonyl or RuO4 too far uphill, by about half of its enthalpy's mean size, so a lack of growth, or etching, may be false even where they agree. This model missed our pass mark against published processes (70% of each outcome right, and temperatures within 50 K, better than guessing their median and 75% in order). So did an earlier version, whose cases guided its changes. It ran at its own doses, on flat faces, and is fitted to no case, but wasn't built blind to any. Growth counted, self-limited or not, at any temperature that the paper tried, unless one foreign solid stayed favoured. The figures are rev-vdW-DF2's. Its new cases are too few for a pass. Of 6 processes that grew the metal, it grew it in 3, but all of those are just old cases with one more dose. In 6 that grew an oxide or a nitride, it grew no metal, but nothing else either. For 7 precursors, its temperatures of decomposition were a mean 219 K from the published ones (42% of the absolute temperature; +162 K with its sign), or 120 K (23%; +40 K) if their carbon can become graphite, against 85 K for guessing their median. Many of the published ones are only upper bounds, and one is disputed. On the old cases, which are no test of the changes, it grew the metal in 19 of the 24 that did (RPBE in 4, and rev-vdW-DF2 in 2 if every adsorbate crowds every other), and wrongly in 3 of the 11 that didn't. It was off by 78 K (16%; +58 K) in 18 lowest reported temperatures of growth, against 47 K for guessing, and by 267 K (50%; +255 K) in 8 of decomposition, or 126 K (24%; +37 K) with graphite, against 86 K. Temperatures outside 50 to 650 °C count as those ends, and without graphite 9 of the 15 precursors didn't decompose below 650 °C. Most of the processes that grew the metal burn the ligands of Ru, Rh or Ir, and none confirms the model's growth from a chloride, or of a silicide or an aluminide. The model also missed our pass mark on published processes for Co, Cu, Ni, Pt, W and four nitrides, with no silicide or aluminide among them. They were listed beforehand, but the model was then changed after runs on closely related cycles, and a few weren't calculated. In rev-vdW-DF2 it grew the metal in 13 of 15 that did (7 if every adsorbate crowds every other, and 4 in RPBE), though two of those were only a Cu precursor's own decomposition. The count stayed at 13 until more of nitrogen's steps were added, which made it 14, but that came after these results had been seen, so the gain is no test. It grew the metal in just 2 of 12 more that had been set aside as poorer tests. It grew a conducting nitride in 2 of 10 that did, and only from 450 °C. Of 28 that gave an oxide, another nitride or nothing, it wrongly grew the conductor in 11 (4 with that crowding), and nothing in 14. With O₂ or O₃ as the only co-reactant, all 12 processes of Co, Cu, Ni and W really gave oxides, but it gave the metal in 7. It was off by a mean 122 K (23% of the absolute temperature; +89 K with its sign) in 11 lowest reported temperatures of growth, most of all on the nitrides, against 79 K for guessing their median. In 11 temperatures of decomposition, many only bounds and none on Cu or Ni, it was off by 264 K (51%; +264 K), or 135 K (26%; +84 K) with graphite, against 66 K. Those figures count as 650 °C the 2 that didn't grow below that, and the 7 that didn't decompose (1 with graphite)."], "members": [{"member": "Ti(C6H6)2", "note": "Perhaps lower in rev-vdW-DF2, r²SCAN+rVV10, optB88-vdW and RPBE. Any metal from the precursor by itself grows at this compound face's rates, though it would soon cover the face, so such growth may be false. The precursor's carbon has no sink in the model's main runs, so any that stays shuts the face, and limits the growth by assumption. A lack of deposition by the precursor alone, or a window's upper end, is therefore no sign that it's stable. In the other limit, if its carbon can also become graphite with no barrier, which may be too easy, the precursor alone still stops up to 650 °C in rev-vdW-DF2. Other residues, or fragments that don't reach bare C, can still shut the face, so that is no sign of stability either.", "rev-vdW-DF2": 323.0, "r²SCAN+rVV10": 323.0, "optB88-vdW": 323.0, "RPBE": 323.0}, {"member": "Ti(CH3)2Cp2", "note": "None up to 923 K in RPBE. Perhaps lower in rev-vdW-DF2, r²SCAN+rVV10 and optB88-vdW. With shared crowding, 348 K. The precursor's carbon has no sink in the model's main runs, so any that stays shuts the face, and limits the growth by assumption. A lack of deposition by the precursor alone, or a window's upper end, is therefore no sign that it's stable. In the other limit, if its carbon can also become graphite with no barrier, which may be too easy, the precursor alone still stops up to 650 °C in rev-vdW-DF2. Other residues, or fragments that don't reach bare C, can still shut the face, so that is no sign of stability either.", "rev-vdW-DF2": 323.0, "r²SCAN+rVV10": 323.0, "optB88-vdW": 323.0}, {"member": "Ti(CH3)Cl3", "note": "Perhaps lower in rev-vdW-DF2, r²SCAN+rVV10, optB88-vdW and RPBE. Any metal from the precursor by itself grows at this compound face's rates, though it would soon cover the face, so such growth may be false. The precursor's carbon has no sink in the model's main runs, so any that stays shuts the face, and limits the growth by assumption. A lack of deposition by the precursor alone, or a window's upper end, is therefore no sign that it's stable. In the other limit, if its carbon can also become graphite with no barrier, which may be too easy, the precursor alone first goes on depositing at 425 °C in rev-vdW-DF2. Only bare C atoms and chains become graphite, so any other fragments can jam the face, and delay that by over 100 K. TiCl3 leaves as fast as its vapour pressure in the model allows at 200 °C in r²SCAN+rVV10. That rate is an upper bound, and the pressure can be several powers of ten off, so any etching, onset or end of growth there is unsure. Near or below the simulated amounts of C*, DFT's layers rebuild the face or react, so their saturation is unsure, and a real face may go on reacting.", "rev-vdW-DF2": 323.0, "r²SCAN+rVV10": 323.0, "optB88-vdW": 323.0, "RPBE": 323.0}, {"member": "Ti(CH3CH(CH3)O)4", "note": "None up to 923 K in RPBE. Perhaps lower in rev-vdW-DF2, r²SCAN+rVV10 and optB88-vdW. The precursor's carbon has no sink in the model's main runs, so any that stays shuts the face, and limits the growth by assumption. A lack of deposition by the precursor alone, or a window's upper end, is therefore no sign that it's stable. In the other limit, if its carbon can also become graphite with no barrier, which may be too easy, the precursor alone still stops up to 650 °C in rev-vdW-DF2. Other residues, or fragments that don't reach bare C, can still shut the face, so that is no sign of stability either.", "rev-vdW-DF2": 323.0, "r²SCAN+rVV10": 323.0, "optB88-vdW": 323.0}, {"member": "Ti(N(CH3)2)2Cl2", "note": "Perhaps lower in rev-vdW-DF2, r²SCAN+rVV10, optB88-vdW and RPBE. Any metal from the precursor by itself grows at this compound face's rates, though it would soon cover the face, so such growth may be false. The precursor's carbon has no sink in the model's main runs, so any that stays shuts the face, and limits the growth by assumption. A lack of deposition by the precursor alone, or a window's upper end, is therefore no sign that it's stable. In the other limit, if its carbon can also become graphite with no barrier, which may be too easy, the precursor alone first goes on depositing at 300 °C in rev-vdW-DF2. Only bare C atoms and chains become graphite, so any other fragments can jam the face, and delay that by over 100 K.", "rev-vdW-DF2": 323.0, "r²SCAN+rVV10": 323.0, "optB88-vdW": 323.0, "RPBE": 323.0}, {"member": "Ti(N(CH3)2)4", "note": "None up to 923 K in RPBE. Perhaps lower in rev-vdW-DF2, r²SCAN+rVV10 and optB88-vdW. The precursor's carbon has no sink in the model's main runs, so any that stays shuts the face, and limits the growth by assumption. A lack of deposition by the precursor alone, or a window's upper end, is therefore no sign that it's stable. In the other limit, if its carbon can also become graphite with no barrier, which may be too easy, the precursor alone still stops up to 650 °C in rev-vdW-DF2. Other residues, or fragments that don't reach bare C, can still shut the face, so that is no sign of stability either.", "rev-vdW-DF2": 323.0, "r²SCAN+rVV10": 323.0, "optB88-vdW": 323.0}, {"member": "TiCpCl3", "note": "Perhaps lower in rev-vdW-DF2, r²SCAN+rVV10, optB88-vdW and RPBE. The precursor's carbon has no sink in the model's main runs, so any that stays shuts the face, and limits the growth by assumption. A lack of deposition by the precursor alone, or a window's upper end, is therefore no sign that it's stable. In the other limit, if its carbon can also become graphite with no barrier, which may be too easy, the precursor alone still stops up to 650 °C in rev-vdW-DF2. Other residues, or fragments that don't reach bare C, can still shut the face, so that is no sign of stability either.", "rev-vdW-DF2": 323.0, "r²SCAN+rVV10": 323.0, "optB88-vdW": 323.0, "RPBE": 323.0}], "agreement": {"margin": 25.0, "all methods but RPBE": {"on_each_member's_sign": {"agree": 7, "disagree": 0}, "on_each_pair's_order": {"agree": 0, "disagree": 0, "too_close_to_tell": 21}}, "all methods": {"on_each_member's_sign": {"agree": 7, "disagree": 0}, "on_each_pair's_order": {"agree": 0, "disagree": 0, "too_close_to_tell": 21}}, "r²SCAN+rVV10 against rev-vdW-DF2": {"on_each_member's_sign": {"agree": 7, "disagree": 0}, "on_each_pair's_order": {"agree": 0, "disagree": 0, "too_close_to_tell": 21}, "mean_difference": 0.0, "mean_absolute_difference_as_percent_of_the_mean_size": 0.0, "mean_absolute_difference_in_changes_between_members_as_percent_of_their_mean_size": null}, "optB88-vdW against rev-vdW-DF2": {"on_each_member's_sign": {"agree": 7, "disagree": 0}, "on_each_pair's_order": {"agree": 0, "disagree": 0, "too_close_to_tell": 21}, "mean_difference": 0.0, "mean_absolute_difference_as_percent_of_the_mean_size": 0.0, "mean_absolute_difference_in_changes_between_members_as_percent_of_their_mean_size": null}, "RPBE against rev-vdW-DF2": {"on_each_member's_sign": {"agree": 4, "disagree": 0}, "on_each_pair's_order": {"agree": 0, "disagree": 0, "too_close_to_tell": 6}, "mean_difference": 0.0, "mean_absolute_difference_as_percent_of_the_mean_size": 0.0, "mean_absolute_difference_in_changes_between_members_as_percent_of_their_mean_size": null}}}, {"quantity": "the lowest temperature at which the precursor by itself goes on depositing if its carbon can also become graphite with no barrier, in K", "methods_and_checks": ["Our own mean-field simulations of thermal ALD on one face of the film, every 25 °C from 50 to 650 °C, with rate constants from plane-wave DFT: rev-vdW-DF2's structures and vibrations, and each functional's single points. Doses are 10 Pa of the precursor for 2 s and 100 Pa of each co-reactant for 10 s. optB88-vdW is close kin to rev-vdW-DF2, and RPBE has no dispersion, which can give a molecule a false barrier to landing. The model has only the film's own surface and buries free carbon only where a quantity says so, so it can miss the decomposition that ends a real window. It assumes that by-products never return, so that an uphill cycle can run, that a dose of Si or B limits itself, and that just one layer of a compound film can react in a cycle, and mixes freely. It also assumes that H and a co-reactant's own species don't crowd the precursor's, though in DFT's layers they do. Many windows rest on that, so a note gives rev-vdW-DF2's value with shared crowding where it differs. Each cycle has its own list of steps, whose choice can change a carbon-bearing precursor's growth hundreds of times, and decide whether there is any. A full layer can jam, since a step's products need their whole size in it, which can give a false lack of growth. Growth can be very sensitive to those sizes: making one residue 7% smaller cut one cycle's a hundredfold, and giving fragments that differ only in H their own sizes, in place of one, moved some onsets by over 200 K, in several functionals alike. Growth counts as the film's where it's near its composition, the precursor doesn't go on depositing with its residues, and no one foreign solid stays favoured, with over one atom a nm² of its foreign elements on the face, through all the doses (in unlimited growth, the precursor's) of the last cycle, or of most of the last ones where they swing. One usually is after some dose, so a real film may be impure. Growth doesn't count as self-limited where a longer dose of the precursor, or of a co-reactant with Al or Zn, was found to raise the deposit steeply, to several layers. All four functionals put every checked deposition from a halide, a carbonyl or RuO4 too far uphill, by about half of its enthalpy's mean size, so a lack of growth, or etching, may be false even where they agree. This model missed our pass mark against published processes (70% of each outcome right, and temperatures within 50 K, better than guessing their median and 75% in order). So did an earlier version, whose cases guided its changes. It ran at its own doses, on flat faces, and is fitted to no case, but wasn't built blind to any. Growth counted, self-limited or not, at any temperature that the paper tried, unless one foreign solid stayed favoured. The figures are rev-vdW-DF2's. Its new cases are too few for a pass. Of 6 processes that grew the metal, it grew it in 3, but all of those are just old cases with one more dose. In 6 that grew an oxide or a nitride, it grew no metal, but nothing else either. For 7 precursors, its temperatures of decomposition were a mean 219 K from the published ones (42% of the absolute temperature; +162 K with its sign), or 120 K (23%; +40 K) if their carbon can become graphite, against 85 K for guessing their median. Many of the published ones are only upper bounds, and one is disputed. On the old cases, which are no test of the changes, it grew the metal in 19 of the 24 that did (RPBE in 4, and rev-vdW-DF2 in 2 if every adsorbate crowds every other), and wrongly in 3 of the 11 that didn't. It was off by 78 K (16%; +58 K) in 18 lowest reported temperatures of growth, against 47 K for guessing, and by 267 K (50%; +255 K) in 8 of decomposition, or 126 K (24%; +37 K) with graphite, against 86 K. Temperatures outside 50 to 650 °C count as those ends, and without graphite 9 of the 15 precursors didn't decompose below 650 °C. Most of the processes that grew the metal burn the ligands of Ru, Rh or Ir, and none confirms the model's growth from a chloride, or of a silicide or an aluminide. The model also missed our pass mark on published processes for Co, Cu, Ni, Pt, W and four nitrides, with no silicide or aluminide among them. They were listed beforehand, but the model was then changed after runs on closely related cycles, and a few weren't calculated. In rev-vdW-DF2 it grew the metal in 13 of 15 that did (7 if every adsorbate crowds every other, and 4 in RPBE), though two of those were only a Cu precursor's own decomposition. The count stayed at 13 until more of nitrogen's steps were added, which made it 14, but that came after these results had been seen, so the gain is no test. It grew the metal in just 2 of 12 more that had been set aside as poorer tests. It grew a conducting nitride in 2 of 10 that did, and only from 450 °C. Of 28 that gave an oxide, another nitride or nothing, it wrongly grew the conductor in 11 (4 with that crowding), and nothing in 14. With O₂ or O₃ as the only co-reactant, all 12 processes of Co, Cu, Ni and W really gave oxides, but it gave the metal in 7. It was off by a mean 122 K (23% of the absolute temperature; +89 K with its sign) in 11 lowest reported temperatures of growth, most of all on the nitrides, against 79 K for guessing their median. In 11 temperatures of decomposition, many only bounds and none on Cu or Ni, it was off by 264 K (51%; +264 K), or 135 K (26%; +84 K) with graphite, against 66 K. Those figures count as 650 °C the 2 that didn't grow below that, and the 7 that didn't decompose (1 with graphite)."], "members": [{"member": "Ti(C6H6)2", "note": "No temperature can be given in rev-vdW-DF2, r²SCAN+rVV10 and optB88-vdW. With shared crowding, 523 K. Any metal from the precursor by itself grows at this compound face's rates, though it would soon cover the face, so such growth may be false. The precursor's carbon has no sink in the model's main runs, so any that stays shuts the face, and limits the growth by assumption. A lack of deposition by the precursor alone, or a window's upper end, is therefore no sign that it's stable. In the other limit, if its carbon can also become graphite with no barrier, which may be too easy, the precursor alone still stops up to 650 °C in rev-vdW-DF2. Other residues, or fragments that don't reach bare C, can still shut the face, so that is no sign of stability either.", "RPBE": 398.0}, {"member": "Ti(CH3)2Cp2", "note": "No temperature can be given in rev-vdW-DF2, r²SCAN+rVV10, optB88-vdW and RPBE. The precursor's carbon has no sink in the model's main runs, so any that stays shuts the face, and limits the growth by assumption. A lack of deposition by the precursor alone, or a window's upper end, is therefore no sign that it's stable. In the other limit, if its carbon can also become graphite with no barrier, which may be too easy, the precursor alone still stops up to 650 °C in rev-vdW-DF2. Other residues, or fragments that don't reach bare C, can still shut the face, so that is no sign of stability either."}, {"member": "Ti(CH3)Cl3", "note": "With shared crowding, 548 K. Any metal from the precursor by itself grows at this compound face's rates, though it would soon cover the face, so such growth may be false. The precursor's carbon has no sink in the model's main runs, so any that stays shuts the face, and limits the growth by assumption. A lack of deposition by the precursor alone, or a window's upper end, is therefore no sign that it's stable. In the other limit, if its carbon can also become graphite with no barrier, which may be too easy, the precursor alone first goes on depositing at 425 °C in rev-vdW-DF2. Only bare C atoms and chains become graphite, so any other fragments can jam the face, and delay that by over 100 K. TiCl3 leaves as fast as its vapour pressure in the model allows at 200 °C in r²SCAN+rVV10. That rate is an upper bound, and the pressure can be several powers of ten off, so any etching, onset or end of growth there is unsure. Near or below the simulated amounts of C*, DFT's layers rebuild the face or react, so their saturation is unsure, and a real face may go on reacting.", "rev-vdW-DF2": 698.0, "r²SCAN+rVV10": 723.0, "optB88-vdW": 648.0, "RPBE": 598.0}, {"member": "Ti(CH3CH(CH3)O)4", "note": "No temperature can be given in rev-vdW-DF2, r²SCAN+rVV10, optB88-vdW and RPBE. The precursor's carbon has no sink in the model's main runs, so any that stays shuts the face, and limits the growth by assumption. A lack of deposition by the precursor alone, or a window's upper end, is therefore no sign that it's stable. In the other limit, if its carbon can also become graphite with no barrier, which may be too easy, the precursor alone still stops up to 650 °C in rev-vdW-DF2. Other residues, or fragments that don't reach bare C, can still shut the face, so that is no sign of stability either."}, {"member": "Ti(N(CH3)2)2Cl2", "note": "With shared crowding, 598 K. Any metal from the precursor by itself grows at this compound face's rates, though it would soon cover the face, so such growth may be false. The precursor's carbon has no sink in the model's main runs, so any that stays shuts the face, and limits the growth by assumption. A lack of deposition by the precursor alone, or a window's upper end, is therefore no sign that it's stable. In the other limit, if its carbon can also become graphite with no barrier, which may be too easy, the precursor alone first goes on depositing at 300 °C in rev-vdW-DF2. Only bare C atoms and chains become graphite, so any other fragments can jam the face, and delay that by over 100 K.", "rev-vdW-DF2": 573.0, "r²SCAN+rVV10": 623.0, "optB88-vdW": 598.0, "RPBE": 673.0}, {"member": "Ti(N(CH3)2)4", "note": "No temperature can be given in rev-vdW-DF2, r²SCAN+rVV10, optB88-vdW and RPBE. The precursor's carbon has no sink in the model's main runs, so any that stays shuts the face, and limits the growth by assumption. A lack of deposition by the precursor alone, or a window's upper end, is therefore no sign that it's stable. In the other limit, if its carbon can also become graphite with no barrier, which may be too easy, the precursor alone still stops up to 650 °C in rev-vdW-DF2. Other residues, or fragments that don't reach bare C, can still shut the face, so that is no sign of stability either."}, {"member": "TiCpCl3", "note": "No temperature can be given in rev-vdW-DF2, r²SCAN+rVV10, optB88-vdW and RPBE. The precursor's carbon has no sink in the model's main runs, so any that stays shuts the face, and limits the growth by assumption. A lack of deposition by the precursor alone, or a window's upper end, is therefore no sign that it's stable. In the other limit, if its carbon can also become graphite with no barrier, which may be too easy, the precursor alone still stops up to 650 °C in rev-vdW-DF2. Other residues, or fragments that don't reach bare C, can still shut the face, so that is no sign of stability either."}], "agreement": {"margin": 25.0, "all methods but RPBE": {"on_each_member's_sign": {"agree": 2, "disagree": 0}, "on_each_pair's_order": {"agree": 1, "disagree": 0}}, "all methods": {"on_each_member's_sign": {"agree": 2, "disagree": 0}, "on_each_pair's_order": {"agree": 0, "disagree": 1}}, "r²SCAN+rVV10 against rev-vdW-DF2": {"on_each_member's_sign": {"agree": 2, "disagree": 0}, "on_each_pair's_order": {"agree": 1, "disagree": 0}, "mean_difference": 37.5, "mean_absolute_difference_as_percent_of_the_mean_size": 5.9, "mean_absolute_difference_in_changes_between_members_as_percent_of_their_mean_size": 20.0}, "optB88-vdW against rev-vdW-DF2": {"on_each_member's_sign": {"agree": 2, "disagree": 0}, "on_each_pair's_order": {"agree": 1, "disagree": 0}, "mean_difference": -12.5, "mean_absolute_difference_as_percent_of_the_mean_size": 5.9, "mean_absolute_difference_in_changes_between_members_as_percent_of_their_mean_size": 60.0}, "RPBE against rev-vdW-DF2": {"on_each_member's_sign": {"agree": 2, "disagree": 0}, "on_each_pair's_order": {"agree": 0, "disagree": 1}, "mean_difference": 0.0, "mean_absolute_difference_as_percent_of_the_mean_size": 15.7, "mean_absolute_difference_in_changes_between_members_as_percent_of_their_mean_size": 160.0}}}, {"quantity": "the width of the film's window of self-limited growth up to 400 °C, in K (25 for each temperature in it)", "methods_and_checks": ["Our own mean-field simulations of thermal ALD on one face of the film, every 25 °C from 50 to 650 °C, with rate constants from plane-wave DFT: rev-vdW-DF2's structures and vibrations, and each functional's single points. Doses are 10 Pa of the precursor for 2 s and 100 Pa of each co-reactant for 10 s. optB88-vdW is close kin to rev-vdW-DF2, and RPBE has no dispersion, which can give a molecule a false barrier to landing. The model has only the film's own surface and buries free carbon only where a quantity says so, so it can miss the decomposition that ends a real window. It assumes that by-products never return, so that an uphill cycle can run, that a dose of Si or B limits itself, and that just one layer of a compound film can react in a cycle, and mixes freely. It also assumes that H and a co-reactant's own species don't crowd the precursor's, though in DFT's layers they do. Many windows rest on that, so a note gives rev-vdW-DF2's value with shared crowding where it differs. Each cycle has its own list of steps, whose choice can change a carbon-bearing precursor's growth hundreds of times, and decide whether there is any. A full layer can jam, since a step's products need their whole size in it, which can give a false lack of growth. Growth can be very sensitive to those sizes: making one residue 7% smaller cut one cycle's a hundredfold, and giving fragments that differ only in H their own sizes, in place of one, moved some onsets by over 200 K, in several functionals alike. Growth counts as the film's where it's near its composition, the precursor doesn't go on depositing with its residues, and no one foreign solid stays favoured, with over one atom a nm² of its foreign elements on the face, through all the doses (in unlimited growth, the precursor's) of the last cycle, or of most of the last ones where they swing. One usually is after some dose, so a real film may be impure. Growth doesn't count as self-limited where a longer dose of the precursor, or of a co-reactant with Al or Zn, was found to raise the deposit steeply, to several layers. All four functionals put every checked deposition from a halide, a carbonyl or RuO4 too far uphill, by about half of its enthalpy's mean size, so a lack of growth, or etching, may be false even where they agree. This model missed our pass mark against published processes (70% of each outcome right, and temperatures within 50 K, better than guessing their median and 75% in order). So did an earlier version, whose cases guided its changes. It ran at its own doses, on flat faces, and is fitted to no case, but wasn't built blind to any. Growth counted, self-limited or not, at any temperature that the paper tried, unless one foreign solid stayed favoured. The figures are rev-vdW-DF2's. Its new cases are too few for a pass. Of 6 processes that grew the metal, it grew it in 3, but all of those are just old cases with one more dose. In 6 that grew an oxide or a nitride, it grew no metal, but nothing else either. For 7 precursors, its temperatures of decomposition were a mean 219 K from the published ones (42% of the absolute temperature; +162 K with its sign), or 120 K (23%; +40 K) if their carbon can become graphite, against 85 K for guessing their median. Many of the published ones are only upper bounds, and one is disputed. On the old cases, which are no test of the changes, it grew the metal in 19 of the 24 that did (RPBE in 4, and rev-vdW-DF2 in 2 if every adsorbate crowds every other), and wrongly in 3 of the 11 that didn't. It was off by 78 K (16%; +58 K) in 18 lowest reported temperatures of growth, against 47 K for guessing, and by 267 K (50%; +255 K) in 8 of decomposition, or 126 K (24%; +37 K) with graphite, against 86 K. Temperatures outside 50 to 650 °C count as those ends, and without graphite 9 of the 15 precursors didn't decompose below 650 °C. Most of the processes that grew the metal burn the ligands of Ru, Rh or Ir, and none confirms the model's growth from a chloride, or of a silicide or an aluminide. The model also missed our pass mark on published processes for Co, Cu, Ni, Pt, W and four nitrides, with no silicide or aluminide among them. They were listed beforehand, but the model was then changed after runs on closely related cycles, and a few weren't calculated. In rev-vdW-DF2 it grew the metal in 13 of 15 that did (7 if every adsorbate crowds every other, and 4 in RPBE), though two of those were only a Cu precursor's own decomposition. The count stayed at 13 until more of nitrogen's steps were added, which made it 14, but that came after these results had been seen, so the gain is no test. It grew the metal in just 2 of 12 more that had been set aside as poorer tests. It grew a conducting nitride in 2 of 10 that did, and only from 450 °C. Of 28 that gave an oxide, another nitride or nothing, it wrongly grew the conductor in 11 (4 with that crowding), and nothing in 14. With O₂ or O₃ as the only co-reactant, all 12 processes of Co, Cu, Ni and W really gave oxides, but it gave the metal in 7. It was off by a mean 122 K (23% of the absolute temperature; +89 K with its sign) in 11 lowest reported temperatures of growth, most of all on the nitrides, against 79 K for guessing their median. In 11 temperatures of decomposition, many only bounds and none on Cu or Ni, it was off by 264 K (51%; +264 K), or 135 K (26%; +84 K) with graphite, against 66 K. Those figures count as 650 °C the 2 that didn't grow below that, and the 7 that didn't decompose (1 with graphite)."], "members": [{"member": "Ti(C6H6)2", "note": "Any metal from the precursor by itself grows at this compound face's rates, though it would soon cover the face, so such growth may be false. The precursor's carbon has no sink in the model's main runs, so any that stays shuts the face, and limits the growth by assumption. A lack of deposition by the precursor alone, or a window's upper end, is therefore no sign that it's stable. In the other limit, if its carbon can also become graphite with no barrier, which may be too easy, the precursor alone still stops up to 650 °C in rev-vdW-DF2. Other residues, or fragments that don't reach bare C, can still shut the face, so that is no sign of stability either. ", "rev-vdW-DF2": 0.0, "r²SCAN+rVV10": 0.0, "optB88-vdW": 0.0, "RPBE": 0.0}, {"member": "Ti(CH3)2Cp2", "note": "The precursor's carbon has no sink in the model's main runs, so any that stays shuts the face, and limits the growth by assumption. A lack of deposition by the precursor alone, or a window's upper end, is therefore no sign that it's stable. In the other limit, if its carbon can also become graphite with no barrier, which may be too easy, the precursor alone still stops up to 650 °C in rev-vdW-DF2. Other residues, or fragments that don't reach bare C, can still shut the face, so that is no sign of stability either.", "rev-vdW-DF2": 0.0, "r²SCAN+rVV10": 0.0, "optB88-vdW": 0.0, "RPBE": 0.0}, {"member": "Ti(CH3)Cl3", "note": "Any metal from the precursor by itself grows at this compound face's rates, though it would soon cover the face, so such growth may be false. The precursor's carbon has no sink in the model's main runs, so any that stays shuts the face, and limits the growth by assumption. A lack of deposition by the precursor alone, or a window's upper end, is therefore no sign that it's stable. In the other limit, if its carbon can also become graphite with no barrier, which may be too easy, the precursor alone first goes on depositing at 425 °C in rev-vdW-DF2. Only bare C atoms and chains become graphite, so any other fragments can jam the face, and delay that by over 100 K. TiCl3 leaves as fast as its vapour pressure in the model allows at 200 °C in r²SCAN+rVV10. That rate is an upper bound, and the pressure can be several powers of ten off, so any etching, onset or end of growth there is unsure. Near or below the simulated amounts of C*, DFT's layers rebuild the face or react, so their saturation is unsure, and a real face may go on reacting.", "rev-vdW-DF2": 0.0, "r²SCAN+rVV10": 0.0, "optB88-vdW": 0.0, "RPBE": 0.0}, {"member": "Ti(CH3CH(CH3)O)4", "note": "The precursor's carbon has no sink in the model's main runs, so any that stays shuts the face, and limits the growth by assumption. A lack of deposition by the precursor alone, or a window's upper end, is therefore no sign that it's stable. In the other limit, if its carbon can also become graphite with no barrier, which may be too easy, the precursor alone still stops up to 650 °C in rev-vdW-DF2. Other residues, or fragments that don't reach bare C, can still shut the face, so that is no sign of stability either.", "rev-vdW-DF2": 0.0, "r²SCAN+rVV10": 0.0, "optB88-vdW": 0.0, "RPBE": 0.0}, {"member": "Ti(N(CH3)2)2Cl2", "note": "Any metal from the precursor by itself grows at this compound face's rates, though it would soon cover the face, so such growth may be false. The precursor's carbon has no sink in the model's main runs, so any that stays shuts the face, and limits the growth by assumption. A lack of deposition by the precursor alone, or a window's upper end, is therefore no sign that it's stable. In the other limit, if its carbon can also become graphite with no barrier, which may be too easy, the precursor alone first goes on depositing at 300 °C in rev-vdW-DF2. Only bare C atoms and chains become graphite, so any other fragments can jam the face, and delay that by over 100 K. At 175 to 200 °C in RPBE the cycles don't settle, but swing, and their mean is given. Such swings need the model's uniform layer, and may not be real.", "rev-vdW-DF2": 0.0, "r²SCAN+rVV10": 0.0, "optB88-vdW": 0.0, "RPBE": 0.0}, {"member": "Ti(N(CH3)2)4", "note": "The precursor's carbon has no sink in the model's main runs, so any that stays shuts the face, and limits the growth by assumption. A lack of deposition by the precursor alone, or a window's upper end, is therefore no sign that it's stable. In the other limit, if its carbon can also become graphite with no barrier, which may be too easy, the precursor alone still stops up to 650 °C in rev-vdW-DF2. Other residues, or fragments that don't reach bare C, can still shut the face, so that is no sign of stability either.", "rev-vdW-DF2": 0.0, "r²SCAN+rVV10": 0.0, "optB88-vdW": 0.0, "RPBE": 0.0}, {"member": "TiCl4", "note": "TiCl3 leaves as fast as its vapour pressure in the model allows at 200 to 225 °C in r²SCAN+rVV10. That rate is an upper bound, and the pressure can be several powers of ten off, so any etching, onset or end of growth there is unsure. Up to 400 °C the film is etched as TiCl3 in only some functionals (325 to 400 °C in RPBE), so that may be their error.", "rev-vdW-DF2": 0.0, "r²SCAN+rVV10": 0.0, "optB88-vdW": 0.0, "RPBE": 0.0}, {"member": "TiCpCl3", "note": "The precursor's carbon has no sink in the model's main runs, so any that stays shuts the face, and limits the growth by assumption. A lack of deposition by the precursor alone, or a window's upper end, is therefore no sign that it's stable. In the other limit, if its carbon can also become graphite with no barrier, which may be too easy, the precursor alone still stops up to 650 °C in rev-vdW-DF2. Other residues, or fragments that don't reach bare C, can still shut the face, so that is no sign of stability either.", "rev-vdW-DF2": 0.0, "r²SCAN+rVV10": 0.0, "optB88-vdW": 0.0, "RPBE": 0.0}, {"member": "TiF4", "note": "TiF3 leaves as fast as its vapour pressure in the model allows at 375 to 500 °C in r²SCAN+rVV10; 325 to 400 °C in optB88-vdW. That rate is an upper bound, and the pressure can be several powers of ten off, so any etching, onset or end of growth there is unsure. In rev-vdW-DF2 at 375 to 400 °C a dose converts or removes nearly all of the main solid in the one layer within reach, so with a deeper reach it might go on.", "rev-vdW-DF2": 0.0, "r²SCAN+rVV10": 0.0, "optB88-vdW": 0.0, "RPBE": 0.0}, {"member": "TiI4", "note": "Up to 400 °C the film is etched as TiI3 (which is assumed to be as volatile as TiBr3) in only some functionals (400 °C in RPBE), so that may be their error.", "rev-vdW-DF2": 0.0, "r²SCAN+rVV10": 0.0, "optB88-vdW": 0.0, "RPBE": 0.0}], "agreement": {"margin": 25.0, "all methods but RPBE": {"on_each_member's_sign": {"agree": 0, "disagree": 0, "too_close_to_tell": 10}, "on_each_pair's_order": {"agree": 0, "disagree": 0, "too_close_to_tell": 45}}, "all methods": {"on_each_member's_sign": {"agree": 0, "disagree": 0, "too_close_to_tell": 10}, "on_each_pair's_order": {"agree": 0, "disagree": 0, "too_close_to_tell": 45}}, "r²SCAN+rVV10 against rev-vdW-DF2": {"on_each_member's_sign": {"agree": 0, "disagree": 0, "too_close_to_tell": 10}, "on_each_pair's_order": {"agree": 0, "disagree": 0, "too_close_to_tell": 45}, "mean_difference": 0.0, "mean_absolute_difference_as_percent_of_the_mean_size": null, "mean_absolute_difference_in_changes_between_members_as_percent_of_their_mean_size": null}, "optB88-vdW against rev-vdW-DF2": {"on_each_member's_sign": {"agree": 0, "disagree": 0, "too_close_to_tell": 10}, "on_each_pair's_order": {"agree": 0, "disagree": 0, "too_close_to_tell": 45}, "mean_difference": 0.0, "mean_absolute_difference_as_percent_of_the_mean_size": null, "mean_absolute_difference_in_changes_between_members_as_percent_of_their_mean_size": null}, "RPBE against rev-vdW-DF2": {"on_each_member's_sign": {"agree": 0, "disagree": 0, "too_close_to_tell": 10}, "on_each_pair's_order": {"agree": 0, "disagree": 0, "too_close_to_tell": 45}, "mean_difference": 0.0, "mean_absolute_difference_as_percent_of_the_mean_size": null, "mean_absolute_difference_in_changes_between_members_as_percent_of_their_mean_size": null}}}]}